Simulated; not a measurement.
{"formula": "LaSbF8", "space_group": "P2_1/m", "property": "orbital make-up of the electronic states", "method": {"name": "r²SCAN, with Löwdin's projections of the states", "program": "our DFT code", "known_error": "In our tests on 61 crystals, our DFT code and VASP agreed within 0.05 eV on a centre and 1 point on a share nine times in ten, but another choice of orbitals often changes a share by 10 to 60% of itself, and typically moves a centre by 0.1 eV, or by 0.3 for an early metal's d and 0.7 for a metal's p."}, "notes": ["Our DFT code projects the states on free atoms' orbitals, made orthogonal by Löwdin's method, and our own script averages over energy, so counts and shares are approximate.", "A shell's centre is the mean energy of the middle 80% of its filled states, over all its element's atoms, and its marks are the means around their 10% and 90% points. Its count includes its share of the bonds, so a formally empty shell has one too.", "What a shell has below the lowest energy that is counted, as in the 2s bands of N, O and F, is left out, so its count can be short.", "Energies are from the valence-band top, and states are counted down to −12 eV, or −17 for Sb 5s. A shell may have gaps between its marks, so its centre is a mean and needn't be a level. Weight in a distant band can pull a mark far out, and the centre too.", "The shares of the highest filled and the lowest empty state are means over any states that are degenerate with them. Those within 0.3 eV can differ, since a flatter band nearby can outweigh that state.", "The rest of the states lies in shells that aren't named, such as most elements' outer s, or in no orbital, as between the atoms. Most metals' empty p shells aren't projected on, so their neighbours' counts and shares take in part of that weight.", "The d shell of La is wide enough to take in part of the neighbours' states, so its weight in the filled states can be too high.", "The f shell of La is empty in the free atom, so its count is mixed in from other states, and its weight in the filled states depends much on the projection.", "These states are calculated without spin–orbit coupling, which would split Sb 5p.", "The remaining notes are on the crystal's structure and ground state.", "The gap of a halide in r²SCAN is typically 25 to 35% too narrow, by our tests."], "structure": {"cell": {"a": 6.434, "b": 6.782, "c": 7.307, "beta": 105.86}, "sites": [["La", "2e", 0.0855, 0.25, 0.415], ["Sb", "2e", 0.6945, 0.25, 0.8082], ["F", "2e", 0.4591, 0.25, 0.9086], ["F", "2e", 0.5089, 0.25, 0.5567], ["F", "2e", 0.8826, 0.25, 0.0611], ["F", "2e", 0.9497, 0.25, 0.7239], ["F", "4f", 0.1967, 0.5255, 0.6045], ["F", "4f", 0.2839, 0.0296, 0.2035]], "relaxed_in": "r²SCAN", "starting_structure": "a guess, made by putting other elements into another crystal's structure, and relaxing or resizing it with learned potentials"}, "values": {"filled_shells": {"La 5d": {"electrons_per_atom": 0.9, "centre_eV": -1.96, "lower_mark_eV": -4.0, "upper_mark_eV": -0.5}, "La 4f": {"electrons_per_atom": 0.2, "centre_eV": -1.04, "lower_mark_eV": -3.0, "upper_mark_eV": -0.1}, "Sb 5s": {"electrons_per_atom": 0.6, "centre_eV": -7.72, "lower_mark_eV": -7.8, "upper_mark_eV": -7.7}, "Sb 5p": {"electrons_per_atom": 0.8, "centre_eV": -4.64, "lower_mark_eV": -4.9, "upper_mark_eV": -3.3}, "F 2p": {"electrons_per_atom": 5.5, "centre_eV": -2.04, "lower_mark_eV": -4.3, "upper_mark_eV": -0.4}}, "shares_within_0.3_eV_of_the_valence_band_top_percent": {"F 2p": 96, "La 4f": 1, "La 5d": 1, "the rest": 2}, "shares_within_0.3_eV_of_the_conduction_band_bottom_percent": {"Sb 5s": 45, "F 2p": 31, "La 5d": 4, "La 4f": 1, "the rest": 19}, "shares_of_the_highest_filled_state_percent": {"F 2p": 97, "La 4f": 1, "the rest": 1}, "shares_of_the_lowest_empty_state_percent": {"Sb 5s": 43, "F 2p": 28, "La 5d": 4, "the rest": 24}}, "ground_state": {"method": "r²SCAN", "program": "our DFT code", "energy_above_hull_meV_per_atom": 0, "magnetic_order": "none"}, "run_times": {"this_property": ["Our DFT code, r²SCAN single point with density of states (20 atoms, 4×4×4 k-mesh, 576-point k-mesh for the density of states): 36 s on 16 vCPUs (AMD EPYC)."]}}